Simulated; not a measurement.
{"formula": "LaPd2Sn2", "space_group": "I4/mmm", "property": "Bader charges", "method": {"name": "r²SCAN, with Bader's analysis of the density", "program": "our DFT code", "known_error": "In our tests on over 100 crystals, our DFT code's and VASP's mean charges of an element differed by 0.01 e in the median, and by about 0.3 e at most, in perchlorates, where our DFT code's match a calculation with all the electrons."}, "notes": ["A Bader charge is not an oxidation state: in a salt it's usually smaller, and in an alloy it also counts how the atoms share the space.", "Our own script averages the atoms' charges, and gives any maximum of the density on a bond between two like atoms of a non-metal or metalloid to those atoms.", "Electrons between the atoms, as in an electride, count as an atom's unless the density has a maximum there.", "The values leave out spin–orbit coupling."], "caution": "The crystal's structure or ground state is in some doubt; see the notes after the results.", "values": {"mean_charges_e": {"La": 1.61, "Pd": -0.79, "Sn": -0.02}, "mean_basin_volumes_Å3": {"La": 24.1, "Pd": 22.1, "Sn": 23.7}}, "structure": {"cell": {"a": 4.656, "c": 10.664}, "sites": [["La", "2a", 0, 0, 0], ["Pd", "4d", 0, 0.5, 0.25], ["Sn", "4e", 0, 0, 0.3677]], "relaxed_in": "r²SCAN", "starting_structure": "a guess, made by putting other elements into another crystal's structure, and relaxing or resizing it with learned potentials"}, "ground_state": {"method": "r²SCAN", "program": "our DFT code", "energy_above_hull_meV_per_atom": 38, "magnetic_order": "none"}, "notes_on_the_results": {"notes": ["The remaining notes are on the crystal's structure and ground state.", "The crystal lies 38 meV per atom above another structure of this formula, one built by analogy with a form of CePd₂Sn₂, in space group P4/nmm."]}, "run_times": {"this_property": ["Our DFT code, r²SCAN single point with Bader charges (5 atoms, 864 k-points): 28 s on 4 vCPUs (Intel Xeon)."]}}